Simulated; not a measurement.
{"series": "The wires of Rh (fcc) along [100]", "what_changes": "the diameter, and with it the cross-section's shape and any surplus element", "about": "These values are gathered from the members' own records, and the series may have further members that aren't given here. A pair of members is compared in the methods that have both. The methods disagree on it if two put it in opposite orders, each by more than any stated margin, and it's otherwise too close to tell if one is within that margin. Signs are counted likewise. A percentage is null where the mean size is within the margin. Agreement between methods doesn't show that they're right.", "quantities": [{"quantity": "the ballistic conductance per area along [100], in 1/(fΩ m²)", "methods_and_checks": [{"for": ["0.43 nm, of Rh4", "0.83 nm, of Rh15", "1.21 nm, of Rh32"], "about": "Plane-wave DFT in VASP, for perfect, free-standing cuts through the crystal, relaxed in r²SCAN in their shortest repeat, and scaled to each other method's lattice. Sizes are nominal. The ballistic conductance counts the open channels at 300 K, and isn't a resistivity. It hasn't been checked against measurements."}, {"for": ["0.64 nm, of Rh9", "0.98 nm, of Rh21"], "about": "Plane-wave DFT in VASP, for perfect, free-standing cuts through the crystal, relaxed in r²SCAN in their shortest repeat, and scaled to each other method's lattice. PBEsol+SOC has spin–orbit coupling. Sizes are nominal. The ballistic conductance counts the open channels at 300 K, and isn't a resistivity. It hasn't been checked against measurements."}], "members": [{"member": "0.43 nm, of Rh4", "note": "It has moments in r²SCAN, unlike the bulk in these runs. r²SCAN tends to overestimate a metal's moments, so they may be too large or spurious.", "r²SCAN": 1.9, "PBEsol": 2.37, "RPBE": 2.02}, {"member": "0.64 nm, of Rh9", "note": "It has moments in r²SCAN, unlike the bulk in these runs. r²SCAN tends to overestimate a metal's moments, so they may be too large or spurious. The methods differ by over half on the largest moment, which is part of their spread. In PBEsol and PBEsol+SOC the conductance changes by over half within 0.1 eV of the chemical potential, so a small error in the levels would move it much.", "r²SCAN": 1.6, "PBEsol": 0.595, "RPBE": 0.847, "PBEsol+SOC": 0.69}, {"member": "0.83 nm, of Rh15", "note": "It has moments in r²SCAN, unlike the bulk in these runs. r²SCAN tends to overestimate a metal's moments, so they may be too large or spurious. The methods differ by over half on the largest moment, which is part of their spread. In r²SCAN a start from larger moments didn't settle or gave no result.", "r²SCAN": 1.01, "PBEsol": 1.21, "RPBE": 1.19}, {"member": "0.98 nm, of Rh21", "note": "It has moments in r²SCAN, unlike the bulk in these runs. r²SCAN tends to overestimate a metal's moments, so they may be too large or spurious. The methods differ by over half on the largest moment, which is part of their spread. In r²SCAN two starts ended in different states of the spins, and this is the lowest that we found.", "r²SCAN": 1.24, "PBEsol": 1.19, "RPBE": 1.17, "PBEsol+SOC": 0.91}, {"member": "1.21 nm, of Rh32", "note": "It has moments in r²SCAN, unlike the bulk in these runs. r²SCAN tends to overestimate a metal's moments, so they may be too large or spurious. The methods differ by over half on the largest moment, which is part of their spread.", "r²SCAN": 0.889, "PBEsol": 1.23, "RPBE": 1.14}], "agreement": {"margin": 0.07, "all methods": {"on_each_member's_sign": {"agree": 5, "disagree": 0}, "on_each_pair's_order": {"agree": 4, "disagree": 3, "too_close_to_tell": 3}}, "PBEsol against r²SCAN": {"on_each_member's_sign": {"agree": 5, "disagree": 0}, "on_each_pair's_order": {"agree": 4, "disagree": 3, "too_close_to_tell": 3}, "mean_difference": -0.0088, "mean_absolute_difference_as_percent_of_the_mean_size": 31.1, "mean_absolute_difference_in_changes_between_members_as_percent_of_their_mean_size": 127.9}, "RPBE against r²SCAN": {"on_each_member's_sign": {"agree": 5, "disagree": 0}, "on_each_pair's_order": {"agree": 4, "disagree": 3, "too_close_to_tell": 3}, "mean_difference": -0.0544, "mean_absolute_difference_as_percent_of_the_mean_size": 20.7, "mean_absolute_difference_in_changes_between_members_as_percent_of_their_mean_size": 86.4}, "PBEsol+SOC against r²SCAN": {"on_each_member's_sign": {"agree": 2, "disagree": 0}, "on_each_pair's_order": {"agree": 0, "disagree": 1}, "mean_difference": -0.62, "mean_absolute_difference_as_percent_of_the_mean_size": 43.7, "mean_absolute_difference_in_changes_between_members_as_percent_of_their_mean_size": 161.1}}}, {"quantity": "the excess energy over the bulk and any surplus element, for the nominal surface, in J/m²", "methods_and_checks": [{"for": ["0.43 nm, of Rh4", "0.83 nm, of Rh15", "1.21 nm, of Rh32"], "about": "Plane-wave DFT in VASP, for perfect, free-standing cuts through the crystal, relaxed in r²SCAN in their shortest repeat, and scaled to each other method's lattice. Sizes are nominal. The ballistic conductance counts the open channels at 300 K, and isn't a resistivity. It hasn't been checked against measurements."}, {"for": ["0.64 nm, of Rh9", "0.98 nm, of Rh21"], "about": "Plane-wave DFT in VASP, for perfect, free-standing cuts through the crystal, relaxed in r²SCAN in their shortest repeat, and scaled to each other method's lattice. PBEsol+SOC has spin–orbit coupling. Sizes are nominal. The ballistic conductance counts the open channels at 300 K, and isn't a resistivity. It hasn't been checked against measurements."}], "members": [{"member": "0.43 nm, of Rh4", "note": "It has moments in r²SCAN, unlike the bulk in these runs. r²SCAN tends to overestimate a metal's moments, so they may be too large or spurious.", "r²SCAN": 2.78, "PBEsol": 3.21, "RPBE": 2.31}, {"member": "0.64 nm, of Rh9", "note": "It has moments in r²SCAN, unlike the bulk in these runs. r²SCAN tends to overestimate a metal's moments, so they may be too large or spurious. The methods differ by over half on the largest moment, which is part of their spread. In PBEsol and PBEsol+SOC the conductance changes by over half within 0.1 eV of the chemical potential, so a small error in the levels would move it much.", "r²SCAN": 2.84, "PBEsol": 3.14, "RPBE": 2.34}, {"member": "0.83 nm, of Rh15", "note": "It has moments in r²SCAN, unlike the bulk in these runs. r²SCAN tends to overestimate a metal's moments, so they may be too large or spurious. The methods differ by over half on the largest moment, which is part of their spread. In r²SCAN a start from larger moments didn't settle or gave no result.", "r²SCAN": 2.86, "PBEsol": 3.21, "RPBE": 2.39}, {"member": "0.98 nm, of Rh21", "note": "It has moments in r²SCAN, unlike the bulk in these runs. r²SCAN tends to overestimate a metal's moments, so they may be too large or spurious. The methods differ by over half on the largest moment, which is part of their spread. In r²SCAN two starts ended in different states of the spins, and this is the lowest that we found.", "r²SCAN": 2.81, "PBEsol": 3.06, "RPBE": 2.29}, {"member": "1.21 nm, of Rh32", "note": "It has moments in r²SCAN, unlike the bulk in these runs. r²SCAN tends to overestimate a metal's moments, so they may be too large or spurious. The methods differ by over half on the largest moment, which is part of their spread.", "r²SCAN": 2.78, "PBEsol": 3.02, "RPBE": 2.25}], "agreement": {"margin": 0.03, "all methods": {"on_each_member's_sign": {"agree": 5, "disagree": 0}, "on_each_pair's_order": {"agree": 3, "disagree": 1, "too_close_to_tell": 6}}, "PBEsol against r²SCAN": {"on_each_member's_sign": {"agree": 5, "disagree": 0}, "on_each_pair's_order": {"agree": 3, "disagree": 1, "too_close_to_tell": 6}, "mean_difference": 0.314, "mean_absolute_difference_as_percent_of_the_mean_size": 11.2, "mean_absolute_difference_in_changes_between_members_as_percent_of_their_mean_size": 218.2}, "RPBE against r²SCAN": {"on_each_member's_sign": {"agree": 5, "disagree": 0}, "on_each_pair's_order": {"agree": 4, "disagree": 0, "too_close_to_tell": 6}, "mean_difference": -0.498, "mean_absolute_difference_as_percent_of_the_mean_size": 17.7, "mean_absolute_difference_in_changes_between_members_as_percent_of_their_mean_size": 77.3}}}]}